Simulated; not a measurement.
{"formula": "Hf2Rh5AlB2", "space_group": "P4/mbm", "property": "plasma frequency and Fermi velocity", "method": {"name": "r²SCAN", "program": "The DFT code and BoltzTraP2 26.3.1", "known_error": "In our tests on 28 metals, its plasma frequencies missed the measured ones by 13% in the median and were mostly too high, most of all in the magnets Fe and FeSn, at 1.7 and 2.6 times the measured."}, "notes": ["BoltzTraP2 interpolated the bands from 539 irreducible k-points. The sums over the Fermi surface are at 300 K, without spin–orbit coupling. The plasma frequency is Drude's, unscreened. All electrons are taken to have one mean free path λ, which isn't calculated. Correlations that make electrons heavier are left out."], "values": {"plasma_frequency_eV": 4.0, "rms_fermi_velocity_1e5_m_per_s": 4.47, "resistivity_times_mean_free_path_1e-16_ohm_m2": 15.4, "lowest_plasma_frequency_eV": 1.92, "highest_plasma_frequency_eV": 6.38, "resistivity_times_mean_free_path_along_best_axis_1e-16_ohm_m2": 6.56, "resistivity_times_mean_free_path_along_worst_axis_1e-16_ohm_m2": 47.2}, "structure": {"cell": {"a": 9.128, "c": 3.19}, "sites": [["Hf", "4g", 0.176, 0.676, 0], ["Rh", "2c", 0, 0.5, 0.5], ["Rh", "8j", 0.0706, 0.2167, 0.5], ["Al", "2a", 0, 0, 0], ["B", "4g", 0.377, 0.877, 0]], "relaxed_in": "r²SCAN", "starting_structure": "a guess, made by putting other elements into a known structure and scaling its cell"}, "ground_state": {"method": "r²SCAN", "program": "dft", "energy_above_hull_meV_per_atom": 51, "magnetic_order": "none"}, "notes_on_the_results": {"notes": ["The plasma frequency is 1.92 eV in the ab plane and 6.38 along c, with a root mean square of 4.00. On their own k-mesh, these sums have 0.41 states per eV and atom at the Fermi level.", "The resistivity times λ is 47.2 × 10⁻¹⁶ Ω m² in the ab plane and 6.56 along c, with a harmonic mean of 15.4."]}, "run_times": {"this_property": ["r²SCAN single point with band energies, 7 runs (20 atoms, 162 k-points): from 22 s (bands at 45 k-points) to 1.8 min (bands at 320 k-points) on 16 vCPUs (Intel Xeon), summing to 7.2 min.", "BoltzTraP2, band interpolation and Boltzmann transport, 4 runs (20 atoms): from 5 s (10 bands, 96 irreducible k-points) to 9 s (11 bands, 539 irreducible k-points) on 4 vCPUs (Intel Xeon), summing to 26 s.", "Together these used 1.9 vCPU-hours."]}}